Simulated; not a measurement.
{"formula": "LuCmN2", "space_group": "R-3m", "property": "band gap", "method": {"name": "HSE06, without phonons or spin–orbit coupling", "program": "dft"}, "notes": ["HSE06 exaggerates a metal's splitting of the spins, and can make a half-metal of one that really has no such gap, or no moments.", "The calculation keeps the crystal's symmetry, so it could miss a gap that needs orbitals or charges to order, or atoms to pair.", "The remaining notes are on the crystal's structure and ground state.", "Nearly all the compounds of Cm from which the hull is built are copies of like elements' compounds, so a missing competing phase is likelier than usual.", "r²SCAN can choose the wrong magnetic order in a metal."], "caution": "Some of these results are doubtful; see the notes after them.", "structure": {"cell": {"a": 3.45, "c": 17.003}, "sites": [["Lu", "3a", 0, 0, 0], ["Cm", "3b", 0, 0, 0.5], ["N", "6c", 0, 0, 0.2544]], "relaxed_in": "r²SCAN", "starting_structure": "a guess, made by putting other elements into another crystal's structure, with its cell estimated from like compounds, by learned potentials and a fit to DFT's volumes"}, "values": {"band_gap_eV": 0.0, "gap_of_one_spin_eV": 1.8}, "ground_state": {"method": "r²SCAN", "program": "dft", "energy_above_hull_meV_per_atom": 37, "band_gap_eV": 0.0, "band_gap_with_spin_orbit_eV": 0.0, "magnetic_order": "ferromagnetic"}, "notes_on_the_results": {"notes": ["The valence and conduction bands overlap, by at least 0.65 eV.", "It is a half-metal in HSE06: the minority spin has a gap of 1.80 eV, with the Fermi level about 1.2 eV above the gap's lower edge.", "In r²SCAN it isn't a half-metal."], "on_the_method": {"known_error": "In our tests HSE06 and r²SCAN disagreed on which magnets are half-metals, as on Co₂MnSi and Co₂FeSi, and we have no test of one spin's gap against measurement."}}, "run_times": {"this_property": ["HSE06 single point with band energies, 2 runs (4 atoms, 256 k-points, bands at 1 k-point, spin-polarised): 50 to 65 s each on 16 vCPUs (Intel Xeon).", "PBEsol+U single point, 3 runs (4 atoms, 49 k-points, spin-polarised): 4 to 5 s each on 4 vCPUs (Intel Xeon), summing to 14 s.", "PBEsol+U search for the lowest filling of the orbitals (4 atoms, 49 k-points, spin-polarised, light settings): 4 s on 4 vCPUs (Intel Xeon).", "Together these used 32 vCPU-minutes."]}}